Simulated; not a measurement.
{"formula": "Sc3Sb2", "space_group": "Pnma", "property": "orbital make-up of the electronic states", "method": {"name": "r²SCAN, with Löwdin's projections of the states", "program": "our DFT code", "known_error": "In our tests on 61 crystals, our DFT code and VASP agreed within 0.05 eV on a centre and 1 point on a share nine times in ten, but another choice of orbitals often changes a share by 10 to 60% of itself, and typically moves a centre by 0.1 eV, or by 0.3 for an early metal's d and 0.7 for a metal's p."}, "notes": ["Our DFT code projects the states on free atoms' orbitals, made orthogonal by Löwdin's method, and our own script averages over energy, so counts and shares are approximate.", "A shell's centre is the mean energy of the middle 80% of its filled states, over all its element's atoms, and its marks are the means around their 10% and 90% points. Its count includes its share of the bonds, so a formally empty shell has one too.", "Energies are from the Fermi level, and states are counted down to −17 eV. A shell may have gaps between its marks, so its centre is a mean and needn't be a level. Weight in a distant band can pull a mark far out, and the centre too.", "Densities of states are of both spins, and are converged to about 5%, except beside narrow peaks and in dips. Those at the Fermi level are averaged over about 0.1 eV, so beside a steep edge they take in its tail.", "The rest of the states lies in shells that aren't named, such as most elements' outer s, or in no orbital, as between the atoms. Most metals' empty p shells aren't projected on, so their neighbours' counts and shares take in part of that weight.", "The d shell of Sc is wide enough to take in part of the neighbours' states, so its weight in the filled states and at the Fermi level can be too high.", "These states are calculated without spin–orbit coupling, which would split Sb 5p."], "caution": "The crystal's structure or ground state is in some doubt; see the notes after the results.", "structure": {"cell": {"a": 11.136, "b": 4.104, "c": 10.775}, "sites": [["Sc", "4c", 0.0484, 0.25, 0.1317], ["Sc", "4c", 0.2266, 0.25, 0.7901], ["Sc", "4c", 0.3663, 0.25, 0.0649], ["Sb", "4c", 0.3122, 0.25, 0.4923], ["Sb", "4c", 0.4856, 0.25, 0.823]], "relaxed_in": "r²SCAN", "starting_structure": "a guess, made by putting other elements into another crystal's structure, and relaxing or resizing it with learned potentials"}, "values": {"filled_shells": {"Sc 3d": {"electrons_per_atom": 1.9, "centre_eV": -1.75, "lower_mark_eV": -5.5, "upper_mark_eV": -0.2}, "Sb 5s": {"electrons_per_atom": 1.6, "centre_eV": -9.87, "lower_mark_eV": -10.5, "upper_mark_eV": -8.5}, "Sb 5p": {"electrons_per_atom": 4.0, "centre_eV": -3.07, "lower_mark_eV": -4.6, "upper_mark_eV": -1.9}}, "states_at_the_fermi_level_per_eV_per_atom": 0.68, "mean_states_per_eV_per_atom_in_ranges_from_the_fermi_level": {"−1.5 to 0 eV": 0.43, "−0.3 to 0 eV": 0.73, "0 to 0.3 eV": 0.73, "0 to 1.5 eV": 0.89}, "shares_at_the_fermi_level_percent": {"Sc 3d": 85, "Sb 5p": 5, "the rest": 10}, "states_at_the_fermi_level_per_eV_per_atom_of_its_element": {"Sc 3d": 0.97, "Sb 5s": 0.005, "Sb 5p": 0.077}}, "ground_state": {"method": "r²SCAN", "program": "our DFT code", "energy_above_hull_meV_per_atom": 42, "magnetic_order": "ferromagnetic", "kind_of_order_is_decided_in_this_method": false}, "notes_on_the_results": {"notes": ["Within 1.5 eV of the Fermi level the density of states, per eV and atom and averaged over about 0.1 eV, is highest (1.14) at the upper end of that range. Within 1.5 eV of the Fermi level it is lowest (0.009) at −1.00 eV.", "The remaining notes are on the crystal's structure and ground state.", "Learned potentials relaxed some other structures of this formula and put them higher, and DFT didn't calculate them, so one may still be lower.", "The magnetic order is undecided, since the lowest states are too close to rank with confidence. DFT often gives a metal weak moments that the real one lacks, so this one's may not be real."]}, "run_times": {"this_property": ["Our DFT code, r²SCAN single point with density of states (20 atoms, 144 k-points, 576-point k-mesh for the density of states, spin-polarised): 9.1 min on 16 vCPUs (Intel Xeon)."]}}